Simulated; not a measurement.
{"reaction": "Zr(N(CH3)2)4 + H → Zr(CH3NCH2)(N(CH3)2)3 + H2", "what": "Abstraction in the gas: H takes H from C.", "about": "One reaction of two uncharged molecules in the gas. The first is a precursor for atomic layer or chemical vapour deposition, a fragment of one or the product of its earlier exchanges, and the other a co-reactant, etchant, by-product or radical that it may meet. Such reactions run where doses overlap, and are only analogues of those on a surface. The reaction was listed by rule, so the same pair may react faster in another way, and its molecules may never have been made. Each is taken as a monomer, though some, such as BH3 and many of Al's, dimerise. Formulas show which atoms are joined, and no multiple bonds.", "method": {"program": "PySCF 2.15.1, in Gaussian basis sets with density fitting. Elements beyond Kr have scalar-relativistic core potentials, and lighter ones no relativity.", "search": "The learned potential OrbMol-v2 searched each molecule's shapes, conformers and spins. It sought the path from random guesses with the bonds half made, and by drawing the free molecules together, and followed each saddle down on both sides. Isomers of one complex are taken to interconvert freely.", "structures": "The lowest few forms of each molecule and the lowest path's saddles were relaxed in ωB97X-D3(BJ), in def2-TZVP with def2-SVP on C and H. So were that path's intermediates, and the reactants' complex and the deepest one where the potential binds them by over 34 kJ/mol, in one whole spin. That functional also gave the harmonic vibrations (by finite differences), the dipoles, the Mayer bond orders and the Hirshfeld charges, whose free atoms are spherical, spin-restricted Hartree–Fock ones.", "energies": "Single points on those structures in def2-TZVPD, with no counterpoise correction. ωB97M-V is the main method, and each molecule has the spin that is lowest in it. Open shells are unrestricted, and so is a singlet saddle, pair's complex or molecule with a partly filled d shell, where ωB97X-D3(BJ) finds that lower. Those states were tested for stability only in that functional, from which the others start. The d⁰ molecules of Cr, Ru and Os were tested too, unless a doubt says otherwise, but are taken as open shells only where all four functionals prefer that by 8 kJ/mol or more, since exact exchange favours it. Other singlet molecules are restricted and untested. r²SCAN has no exact exchange, and usually puts barriers too low. Spin–orbit coupling is left out, but for the levels of free O, OH and halogen atoms, which are from separate first-order PBE0 runs in our DFT code.", "thermal_terms": "Ideal gases at 1 bar, of rigid rotors with unscaled harmonic vibrations, each in one conformer. The entropy of modes under about 100 cm⁻¹ is damped by Grimme's formula. All the methods share these terms.", "rates": "Transition-state theory from the free reactants over each saddle, with Eckart's tunnelling. That is in series with their meeting, as hard spheres 5 Å across, and with the products' parting, by detailed balance with such a meeting (or for a single product, with its falling apart at kT/h). They're forward rates, in the limit of high pressure, with any complex in a steady state. An error of 10 kJ/mol changes one eightfold at 300 °C. The shared entropies' error can be tenfold too, and isn't in the spread."}, "known_errors": ["Against measurements on small molecules, ωB97M-V missed three of our five marks. Its reaction enthalpies are off by 7 kJ/mol on average (8%) in 27 cases with no transition metal, which passed, and by 20 (24%) in 14 with one, which missed. Its 16 rates of abstraction are off threefold on average, which passed. Its 12 other rates are off twentyfold, and their changes between like cases by 106%, which missed. The worst are its only two of transition metals: Ti(NMe2)4 with NH3 is ten million times too slow, for no known reason, and Fe(CO)4 with H2, which changes spin, 20,000 times too fast. Its 20 activation energies are off by 7 kJ/mol (42%), which missed. In that order CCSD(T), which lacks that Ti case, is off by 6%, 16%, elevenfold, eightfold and 21%. Four more cases have no calculated rate. Nearly all the rates are of silanes and germanes, and none is of Mo, W, Ru, Rh or Ir, nor of an exchange between centres, a silylation, an addition to an oxo or a transfer of O.", "In 47 random cases with a rate, most of them small, a separate search from other random starts gave one over ten times higher in 1 (2%), by 300,000 times, and over ten times lower in 2.", "DFT refines only the potential's lowest saddle for a stage, unless that fails. "], "molecules": {"Zr(N(CH3)2)4": {"spin": "singlet", "reacting_bonds": ["C–H 1.10 Å, order 0.95"], "charges_e": ["Zr +0.67", "C -0.07"], "dipole_D": 0.02, "symmetry_number": 2}, "H": {"spin": "doublet", "dipole_D": 0.0, "symmetry_number": 1}, "Zr(CH3NCH2)(N(CH3)2)3": {"spin": "doublet", "charges_e": ["Zr +0.63"], "dipole_D": 0.55, "symmetry_number": 1}, "H2": {"spin": "singlet", "reacting_bonds": ["H–H 0.76 Å, order 1.00"], "dipole_D": 0.0, "symmetry_number": 2}}, "reaction_enthalpy_at_298_K_kJ_mol": {"ωB97M-V": -66.2, "PW6B95-D3(BJ)": -74.3, "PBE0-D3(BJ)": -60.6, "r²SCAN-D4": -77.2, "range": "16.6 kJ/mol, 24% of their mean size", "signs": "agree"}, "of_which_zero_point_kJ_mol": -6.5, "reaction_entropy_at_298_K_J_mol_K": 17.7, "ωB97M-V_reaction_free_energy_at_1_bar_kJ_mol": {"100 °C": -73.3, "200 °C": -76.0, "300 °C": -78.9, "400 °C": -82.0}, "paths": [{"whole_spin": "doublet", "tries": 224, "path": "The lowest found. A lower one may exist.", "stages": [{"saddle_between": "the reactants' complex and the products' complex, by descents on the potential, whose saddle is like this one", "imaginary_mode_cm-1": "1073i", "enthalpy_over_the_free_reactants_at_298_K_kJ_mol": {"ωB97M-V": 10.1, "PW6B95-D3(BJ)": -1.5, "PBE0-D3(BJ)": -5.2, "r²SCAN-D4": -21.9, "range": "32.0 kJ/mol, 331% of their mean size", "signs": "differ"}, "of_which_zero_point_kJ_mol": -5.4, "entropy_at_298_K_J_mol_K": -84.3, "parting": ["C–H 1.25 Å, order 0.64"], "forming": ["H–H 1.09 Å, order 0.32"], "charge_on_the_first_reactants_atoms_e": 0.07, "spin_on_them": 0.48, "structure_Å": "Zr 0.00 0.00 0.00; C 0.44 1.09 2.97; H -0.23 0.25 3.22; H 1.37 0.96 3.56; H -0.04 2.02 3.32; N 0.71 1.12 1.55; C 1.58 2.21 1.14; H 2.58 2.14 1.61; H 1.16 3.20 1.40; H 1.72 2.20 0.05; C -1.67 2.25 -0.97; H -1.27 3.27 -1.18; H -2.68 2.19 -1.41; H -1.79 2.18 0.13; N -0.79 1.21 -1.45; C -0.56 1.26 -2.88; H 0.12 0.45 -3.19; H -1.50 1.16 -3.45; H -0.10 2.22 -3.18; C 2.95 -1.12 -0.54; H 3.28 -2.11 -0.14; H 3.21 -0.36 0.21; H 3.54 -0.93 -1.46; N 1.53 -1.10 -0.80; C 1.09 -2.08 -1.77; H 0.00 -2.03 -1.91; H 1.33 -3.12 -1.45; H 1.56 -1.92 -2.76; C -1.07 -2.30 1.55; H 0.03 -2.36 1.63; H -1.45 -2.09 2.72; H -1.49 -3.29 1.32; N -1.50 -1.25 0.70; C -2.93 -1.22 0.47; H -3.18 -0.40 -0.22; H -3.48 -1.07 1.41; H -3.29 -2.17 0.02; H -1.78 -1.84 3.72"}], "lowest_complexes_found": [{"what": "the reactants' complex", "enthalpy_over_the_free_reactants_at_298_K_kJ_mol": {"ωB97M-V": -38.0, "PW6B95-D3(BJ)": -45.7, "PBE0-D3(BJ)": -39.5, "r²SCAN-D4": -54.5, "range": "16.5 kJ/mol, 37% of their mean size", "signs": "agree"}, "entropy_at_298_K_J_mol_K": -113.0, "parting": ["C–H 1.10 Å, order 0.95"], "forming": ["H–H 2.58 Å, order 0.00"], "other_bonds_between_the_two": ["Zr–H 2.00 Å, order 0.62", "N–H 1.92 Å, order 0.20"], "charge_on_the_first_reactants_atoms_e": 0.09, "spin_on_them": 0.76}]}], "rates": {"°C": [100, 200, 300, 400], "log10_rate_constant_cm3_per_molecule_and_s": {"ωB97M-V": [-11.9, -11.5, -11.3, -11.0], "PW6B95-D3(BJ)": [-10.5, -10.4, -10.3, -10.2], "PBE0-D3(BJ)": [-10.1, -10.1, -10.0, -10.0], "r²SCAN-D4": [-8.7, -8.8, -8.8, -8.9], "range": [3.2, 2.7, 2.5, 2.1]}, "ωB97M-V_log10_chance_per_collision": [-3.3, -2.9, -2.7, -2.5], "ωB97M-V_limited_at_300_°C_by": "a saddle", "ωB97M-V_tunnelling_factor_at_the_highest_saddle": [2.0, 1.5, 1.4, 1.2]}, "run_times": ["search over shapes, conformers and spins, with the learned potential OrbMol-v2, 2 runs (36 to 37 atoms): 177 to 260 s each on 16 vCPUs (AMD EPYC).", "ωB97X-D3(BJ) relaxations and vibrations, and single points in four functionals, in PySCF, 2 runs (36 to 37 atoms): 5,723 to 8,471 s each on 16 vCPUs (AMD EPYC).", "ωB97X-D3(BJ) relaxations and vibrations, and single points in four functionals, in PySCF, 2 runs (1 to 2 atoms): 3 to 8 s each on 4 vCPUs (AMD EPYC).", "search over shapes, conformers and spins, with the learned potential OrbMol-v2 (2 atoms): 12 s on 4 vCPUs (Intel Xeon).", "search for a reaction's path, with the learned potential OrbMol-v2, 2 runs (38 atoms): 1,209 to 2,083 s each on 16 vCPUs (AMD EPYC, Intel Xeon).", "ωB97X-D3(BJ) saddle search and vibrations, and single points in four functionals, in PySCF (38 atoms): 9,091 s on 16 vCPUs (AMD EPYC).", "ωB97X-D3(BJ) relaxation of a complex, its vibrations, and single points in four functionals, in PySCF (38 atoms): 16,929 s on 16 vCPUs (AMD EPYC)."]}